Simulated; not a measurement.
{"formula": "K3Sr3GaSb4", "space_group": "P6_3mc", "property": "Bader charges", "method": {"name": "r²SCAN+rVV10, with Bader's analysis of the density", "program": "our DFT code", "known_error": "In our tests on over 100 crystals, our DFT code's and VASP's mean charges of an element differed by 0.01 e in the median, and by about 0.3 e at most, in perchlorates, where our DFT code's match a calculation with all the electrons."}, "notes": ["A Bader charge is not an oxidation state: in a salt it's usually smaller, and in an alloy it also counts how the atoms share the space.", "Our own script averages the atoms' charges, and gives any maximum of the density on a bond between two like atoms of a non-metal or metalloid to those atoms.", "The values leave out spin–orbit coupling.", "The remaining notes are on the crystal's structure and ground state.", "Without spin–orbit coupling, a narrow gap in r²SCAN+rVV10 of a compound of Sb, Te, Hg or Tl can be too wide as well as too narrow."], "values": {"mean_charges_e": {"K": 0.72, "Sr": 1.4, "Ga": 0.23, "Sb": -1.65}, "mean_basin_volumes_Å3": {"K": 24.1, "Sr": 22.8, "Ga": 19.5, "Sb": 56.8}}, "structure": {"cell": {"a": 10.755, "c": 7.925}, "sites": [["K", "6c", 0.1383, 0.8617, 0], ["Sr", "6c", 0.481, 0.519, 0.3041], ["Ga", "2b", "1/3", "2/3", 0.6875], ["Sb", "2b", "1/3", "2/3", 0.0339], ["Sb", "6c", 0.1976, 0.8024, 0.576]], "relaxed_in": "r²SCAN+rVV10", "starting_structure": "a guess, made by putting other elements into another crystal's structure, and relaxing or resizing it with learned potentials"}, "ground_state": {"method": "r²SCAN+rVV10", "program": "our DFT code", "energy_above_hull_meV_per_atom": 3, "magnetic_order": "none"}, "notes_on_the_results": {"notes": ["The basins leave out 2% of the cell, where the density is under 0.001 electrons per bohr³."]}, "run_times": {"this_property": ["Our DFT code, r²SCAN+rVV10 single point with Bader charges (22 atoms, 80 k-points): 58 s on 16 vCPUs (Intel Xeon)."]}}